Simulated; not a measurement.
{"formula": "La11Cu4Si6", "space_group": "C2/m", "property": "orbital make-up of the electronic states", "method": {"name": "r²SCAN, with Löwdin's projections of the states", "program": "our DFT code", "known_error": "In our tests on 61 crystals, our DFT code and VASP agreed within 0.05 eV on a centre and 1 point on a share nine times in ten, but another choice of orbitals often changes a share by 10 to 60% of itself, and typically moves a centre by 0.1 eV, or by 0.3 for an early metal's d and 0.7 for a metal's p."}, "notes": ["Our DFT code projects the states on free atoms' orbitals, made orthogonal by Löwdin's method, and our own script averages over energy, so counts and shares are approximate.", "A shell's centre is the mean energy of the middle 80% of its filled states, over all its element's atoms, and its marks are the means around their 10% and 90% points. Its count includes its share of the bonds, so a formally empty shell has one too.", "Energies are from the Fermi level, and states are counted down to −12 eV, or −17 for La 5d and Si 3p. A shell may have gaps between its marks, so its centre is a mean and needn't be a level. Weight in a distant band can pull a mark far out, and the centre too.", "Densities of states are of both spins, and are converged to about 5%, except beside narrow peaks and in dips. Those at the Fermi level are averaged over about 0.1 eV, so beside a steep edge they take in its tail.", "The rest of the states lies in shells that aren't named, such as most elements' outer s, or in no orbital, as between the atoms. Most metals' empty p shells aren't projected on, so their neighbours' counts and shares take in part of that weight.", "The d shell of La is wide enough to take in part of the neighbours' states, so its weight in the filled states and at the Fermi level can be too high.", "The f shell of La is empty in the free atom, so its count is mixed in from other states, and its weight in the filled states and at the Fermi level depends much on the projection."], "caution": "The crystal's structure or ground state is in some doubt; see the notes after the results.", "structure": {"cell": {"a": 18.576, "b": 4.373, "c": 14.185, "beta": 104.9}, "sites": [["La", "2a", 0, 0, 0], ["La", "4i", 0.0986, 0, 0.2825], ["La", "4i", 0.1405, 0, 0.8495], ["La", "4i", 0.2199, 0, 0.6034], ["La", "4i", 0.3407, 0, 0.8949], ["La", "4i", 0.4509, 0, 0.3683], ["Cu", "4i", 0.0617, 0, 0.4785], ["Cu", "4i", 0.2482, 0, 0.0469], ["Si", "4i", 0.2638, 0, 0.2318], ["Si", "4i", 0.3739, 0, 0.5461], ["Si", "4i", 0.4883, 0, 0.1542]], "relaxed_in": "r²SCAN", "starting_structure": "a guess, made by putting other elements into another crystal's structure, and relaxing or resizing it with learned potentials"}, "values": {"filled_shells": {"La 5d": {"electrons_per_atom": 2.2, "centre_eV": -1.77, "lower_mark_eV": -5.5, "upper_mark_eV": -0.3}, "La 4f": {"electrons_per_atom": 0.1, "centre_eV": -1.36, "lower_mark_eV": -4.1, "upper_mark_eV": -0.3}, "Cu 3d": {"electrons_per_atom": 9.6, "centre_eV": -3.37, "lower_mark_eV": -3.8, "upper_mark_eV": -2.6}, "Si 3p": {"electrons_per_atom": 3.1, "centre_eV": -1.69, "lower_mark_eV": -3.4, "upper_mark_eV": -0.7}}, "states_at_the_fermi_level_per_eV_per_atom": 0.51, "mean_states_per_eV_per_atom_in_ranges_from_the_fermi_level": {"−1.5 to 0 eV": 0.82, "−0.3 to 0 eV": 0.55, "0 to 0.3 eV": 0.67, "0 to 1.5 eV": 0.91}, "shares_at_the_fermi_level_percent": {"La 5d": 71, "Si 3p": 9, "La 4f": 6, "Cu 3d": 2, "the rest": 11}, "states_at_the_fermi_level_per_eV_per_atom_of_its_element": {"La 5d": 0.7, "La 4f": 0.058, "Cu 3d": 0.067, "Si 3p": 0.16}}, "ground_state": {"method": "r²SCAN", "program": "our DFT code", "energy_above_hull_meV_per_atom": 0, "magnetic_order": "ferrimagnetic", "kind_of_order_is_decided_in_this_method": false}, "notes_on_the_results": {"notes": ["Within 1.5 eV of the Fermi level the density of states, per eV and atom and averaged over about 0.1 eV, is highest (1.15) at −1.15 eV. It stays above half of that from −2.23 to −0.43 eV, which reaches beyond those 1.5 eV. Within 1.5 eV of the Fermi level it is lowest (0.50) at −0.05 eV.", "The remaining notes are on the crystal's structure and ground state.", "The magnetic order is undecided, since the lowest states are too close to rank with confidence. DFT often gives a metal weak moments that the real one lacks, so this one's may not be real.", "In its magnetic order, a distortion shifts atoms by up to 0.01 Å, which is averaged out in the structure that is given."]}, "run_times": {"this_property": ["Our DFT code, r²SCAN single point with density of states (21 atoms, 243 k-points, 1,280-point k-mesh for the density of states, spin-polarised): 23 min on 16 vCPUs (AMD EPYC)."]}}